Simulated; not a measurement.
{"series": "Single impacts of Ar at 25 eV on α-cristobalite SiO₂(101) with 4.9 Si–H per nm², along the normal", "what_changes": "the aim", "about": "These values are gathered from the members' own records, and the series may have further members that aren't given here. A pair of members is compared in the methods that have both. The methods disagree on it if two put it in opposite orders, each by more than any stated margin, and it's otherwise too close to tell if one is within that margin. Signs are counted likewise. A percentage is null where the mean size is within the margin. Agreement between methods doesn't show that they're right.", "quantities": [{"quantity": "the share of its energy that the projectile takes away, in %", "methods_and_checks": ["Each value is from one trajectory of a neutral atom into a slab at rest, by Born–Oppenheimer dynamics in VASP in the functional that is named. It hasn't been checked against measurements. The periodic cells are small, which can change what leaves and the damage. Such cells were tested against much larger ones with Ar, on a learned potential. Where either cell lost an atom off its top, both lost as many in about 70%. The counts of broken bonds differed by 28% of their mean. Bonds are judged by distance."], "members": [{"member": "a point 0.1 Å from the highest Si atom", "note": "In r²SCAN: The Ar is reflected, and keeps 1.22 eV (4.9% of its energy). Nothing else leaves within 347 fs. No bond is left broken or new. Its own record lists a doubt.", "r²SCAN": 4.9}, {"member": "point 1 of an evenly scattered sequence", "note": "In r²SCAN: The Ar is reflected, and keeps 1.95 eV (7.8% of its energy). Knocked clear, but too slow to get away: H. Once relaxed, the slab's remaining atoms are within 0.4 Å of their places, and no bond between them is broken or new. Its own record lists a doubt.", "r²SCAN": 7.8}]}, {"quantity": "the projectile's greatest depth beneath the host's highest atom, in Å", "methods_and_checks": ["Each value is from one trajectory of a neutral atom into a slab at rest, by Born–Oppenheimer dynamics in VASP in the functional that is named. It hasn't been checked against measurements."], "members": [{"member": "a point 0.1 Å from the highest Si atom", "note": "Its own record lists a doubt.", "r²SCAN": -1.01}, {"member": "point 1 of an evenly scattered sequence", "note": "Its own record lists a doubt.", "r²SCAN": 0.4}]}, {"quantity": "the greatest kinetic energy of any of the slab's atoms, in eV", "methods_and_checks": ["Each value is from one trajectory of a neutral atom into a slab at rest, by Born–Oppenheimer dynamics in VASP in the functional that is named. It hasn't been checked against measurements."], "members": [{"member": "a point 0.1 Å from the highest Si atom", "note": "Its own record lists a doubt.", "r²SCAN": 8.08}, {"member": "point 1 of an evenly scattered sequence", "note": "Its own record lists a doubt.", "r²SCAN": 4.7}]}, {"quantity": "the potential energy at the step with the greatest force on the projectile, in eV", "methods_and_checks": ["Single points in VASP on structures from one r²SCAN trajectory for each member, counted from the slab at rest and the projectile far away. All the methods share those structures, and what an impact leaves is partly chance, so their agreement doesn't make a jump between members a trend. No such energy has been checked against a measurement."], "members": [{"member": "a point 0.1 Å from the highest Si atom", "note": "Its own record lists a doubt.", "r²SCAN": 13.55, "r²SCAN+rVV10": 13.39, "PBEsol": 12.97, "RPBE": 14.2, "HSE06": 13.61}, {"member": "point 1 of an evenly scattered sequence", "note": "Its own record lists a doubt.", "r²SCAN": 13.52, "r²SCAN+rVV10": 13.29, "PBEsol": 12.76, "RPBE": 13.83}], "agreement": {"margin": 0.2, "all methods": {"on_each_member's_sign": {"agree": 2, "disagree": 0}, "on_each_pair's_order": {"agree": 0, "disagree": 0, "too_close_to_tell": 1}}, "r²SCAN+rVV10 against r²SCAN": {"on_each_member's_sign": {"agree": 2, "disagree": 0}, "on_each_pair's_order": {"agree": 0, "disagree": 0, "too_close_to_tell": 1}, "mean_difference": -0.195, "mean_absolute_difference_as_percent_of_the_mean_size": 1.4, "mean_absolute_difference_in_changes_between_members_as_percent_of_their_mean_size": null}, "PBEsol against r²SCAN": {"on_each_member's_sign": {"agree": 2, "disagree": 0}, "on_each_pair's_order": {"agree": 0, "disagree": 0, "too_close_to_tell": 1}, "mean_difference": -0.67, "mean_absolute_difference_as_percent_of_the_mean_size": 5.0, "mean_absolute_difference_in_changes_between_members_as_percent_of_their_mean_size": null}, "RPBE against r²SCAN": {"on_each_member's_sign": {"agree": 2, "disagree": 0}, "on_each_pair's_order": {"agree": 0, "disagree": 0, "too_close_to_tell": 1}, "mean_difference": 0.48, "mean_absolute_difference_as_percent_of_the_mean_size": 3.5, "mean_absolute_difference_in_changes_between_members_as_percent_of_their_mean_size": null}}}]}